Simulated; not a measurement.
{"material": "Im-3m W(110) on 4H SiC(10-10)", "family": "metals on semiconductors and insulators", "design": {"substrate": "SiC 4H", "film": "W", "fit": 1}, "method": "One abrupt interface between two stoichiometric slabs in vacuum, at 0 K, with the film strained to the substrate. Indices are on the axes of each space group's standard setting. Each crystal was relaxed beforehand in r²SCAN+rVV10 in VASP. The learned potential PET-MAD ranked its faces and endings, and with D3 chose the arrangement, and but for magnetic metals and some other magnets set the film's thinning and inner displacements and each slab's far face, which DFT holds as they are. r²SCAN+rVV10 in our DFT code (PAW, 480 eV, dipole correction) relaxed up to 6 Å on each side of the interface, and the same atoms of each slab alone, for up to three pairs of endings. The values are those of the pair with the highest work of separation less the cost of its two cuts, which is the potential's less what the bare slabs gain in DFT. Band edges are those of the unstrained bulk crystals in HSE06, plus any spin–orbit shift from r²SCAN in VASP, lined up by the atoms' potentials in each slab's middle, and followed to the interface along any field there.", "check_against_measurements": {"summary": "The barriers were compared with published measurements on 249 pairs, whatever face was measured and with a pair's two barriers related by its measured gap, and were 0.45 eV off for electrons and 0.53 for holes (root mean square), with the largest misses on wide gaps. Their differences between two substrates under one metal beat predicting none, though for electrons only narrowly without the gaps of over 5 eV, but those between two metals on one substrate didn't: they were 0.44 eV off against 0.38, though 70% of those measured at 0.2 eV or more had the right sign. The works were compared with those of 62 pairs, mostly from liquid drops on ceramics or glass and then raised by 28% (the median by which the solid metals' calculated surface energies exceed their liquids' measured surface tensions), and were 0.76 J/m² too high on average, most of all on nitrides, SiC and diamond, and their differences were worse than predicting none (1.04 against 0.54 J/m²). The dipole is unchecked. Where two metals' barriers were calculated to differ by 0.65 eV or more, the measured difference was typically a third of that, so a ranking of metals is the calculation's, and may not hold in real contacts. The 25 electron barriers that were calculated at 0.6 eV or less, with 1.5 eV or more for holes, were 0.5 eV too low on average. About a fifth of the library was added after this comparison: most of its magnets, ordered alloys and semimetals, every crystal of over 24 atoms, and those with Pr, Nd or a noble gas. Eleven electron barriers with those metals, seven of them Cr's, were then 0.77 eV off, or 0.43 without Cr on BN, which was 2.2 eV too low. Three more were stopped unfinished.", "properties": {"electron barrier": {"bar": "missed, with an error in a change of substrate of 0.63 eV, against a bar of 0.40 and 1.31 for predicting no change", "least_change_taken_as_resolved": "0.65 eV"}, "hole barrier": {"bar": "missed, with an error in a change of substrate of 0.80 eV, against a bar of 0.40 and 1.71 for predicting no change", "least_change_taken_as_resolved": "0.8 eV"}}, "failed": {"a barrier's change between two metals on one substrate": "an error of 0.44 eV, against a bar of 0.40 and 0.38 for predicting no change", "work of separation": "an error in a change of 1.04 J/m², against a bar of 0.45 and 0.54 for predicting no change"}}, "warnings": ["Nothing tests how far the two crystals would react in time, or whether this interface could be grown. Other faces, endings or oxygen contents can give very different values."], "caution": "Some of these results are doubtful; see the notes after them.", "substrate": {"formula": "SiC", "space_group": "P6_3mc (4H)", "lattice_lengths_A": [3.074, 3.074, 10.063], "face": "(10-10)", "cells_in_the_ending": 1, "outer_planes_before_relaxing": "SiC, Si₂C₂ at 0.9 Å, SiC at 1.8 Å, SiC at 2.7 Å", "on_the_relaxed_bare_face": "each element's outermost atom lies at a depth of 0.0 Å for C and 0.1 Å for Si", "hse06_gap_eV": 3.14, "r2scan_rvv10_gap_without_spin_orbit_coupling_eV": 2.57, "spin_orbit_coupling_included": false, "bare_ionisation_energy_eV": 6.39, "bare_electron_affinity_eV": 3.25}, "film": {"formula": "W", "space_group": "Im-3m", "lattice_lengths_A": [3.159, 3.159, 3.159], "face": "(110)", "cells_in_the_ending": 1, "outer_planes_before_relaxing": "W, W at 2.2 Å", "note": "The lattice lengths are the unstrained crystal's, and the bare levels the strained film's.", "bare_work_function_eV": 5.02}, "fit": "13 cells of W(110) on 3 of SiC(10-10), with [2-2-1] along [1-210], in 92.8 Å² and 246 atoms; the film is strained by +4.9% and −3.6% in the plane and +0.0% along its normal", "values": {"electron_barrier_eV": 1.59, "hole_barrier_eV": 1.55, "work_of_separation_J_per_m2": 4.01, "shortest_distance_across_A": 2.07, "interface_dipole_eV": 0.18}, "standard_errors": {}, "definitions": {"electron_barrier_eV": "The substrate's conduction edge less the Fermi level.", "hole_barrier_eV": "The Fermi level less the substrate's valence edge.", "work_of_separation_J_per_m2": "The energy to part the interface into two relaxed slabs, with the film still strained.", "shortest_distance_across_A": "The shortest distance between an atom of the substrate and one of the film.", "interface_dipole_eV": "How far joining raises the film's levels against the substrate's, from where a common vacuum level puts them."}, "search": ["the learned potential PET-MAD, with D3's dispersion, relaxed 32 placings, and has a work of separation of 4.25 J/m² for this one", "SiC ends, before relaxing and in one cell of its face, in SiC, Si₂C₂ at 0.9 Å, SiC at 1.8 Å, SiC at 2.7 Å"], "other_endings": [], "bonding": "shortest distance across 2.07 Å (W–C, the film's atom first); contacts within 1.17 times their covalent radii and 0.7 Å of both atoms' shortest: W–C 10.8 per nm² at 2.07–2.66 Å, W–Si 18.3 per nm² at 2.44–3.13 Å", "structure": {"cell_A": [[-9.222, 0.0, 0.0], [-3.074, -10.063, 0.0], [0.0, 0.0, 44.8]], "symbols": "Si C Si Si C C Si C Si C Si Si C C Si C Si C Si Si C C Si C Si C Si Si C C Si C Si C Si Si C C Si C Si C Si Si C C Si C Si C Si Si C C Si C Si C Si Si C C Si C Si C Si Si C C Si C Si C Si Si C C Si C Si C Si Si C C Si C Si C Si Si C C Si C Si C Si Si C C Si C Si C Si Si C C Si C Si C Si Si C C Si C Si C Si Si C C Si C Si C Si Si C C Si C Si C Si Si C C Si C Si C Si Si C C Si C Si C Si Si C C Si C Si C Si Si C C Si C W W W W W W W W W W W W W W W W W W W W W W W W W W W W W W W W W W W W W W W W W W W W W W W W W W W W W W W W W W W W W W W W W W W W W W W W W W W W W W", "substrate_atoms": 168, "positions_from_the_learned_potential_A": [[-7.69, -7.66, 7.31], [-7.69, -9.37, 7.24], [-3.08, -0.08, 7.85], [-6.15, -5.0, 8.16], [-6.15, -1.87, 8.09], [-6.15, -6.8, 7.86], [-7.69, -2.44, 8.82], [-7.69, -4.37, 8.9], [-9.22, -7.6, 9.81], [-9.22, -9.44, 9.77], [-7.69, -10.06, 10.64], [-7.69, -5.02, 10.7], [-7.69, -1.88, 10.68], [-7.69, -6.89, 10.63], [-6.15, -2.48, 11.54], [-6.15, -4.4, 11.55], [-7.68, -7.55, 12.44], [-7.68, -9.44, 12.44], [-6.15, -10.06, 13.32], [-6.15, -5.03, 13.32], [-6.15, -1.88, 13.32], [-6.15, -6.92, 13.32], [-7.68, -2.52, 14.21], [-7.68, -4.41, 14.21], [-9.22, -7.55, 15.1], [-9.22, -9.44, 15.1], [-7.68, -10.06, 15.98], [-7.68, -5.03, 15.98], [-7.68, -1.88, 15.98], [-7.68, -6.92, 15.98], [-6.15, -2.52, 16.87], [-6.15, -4.41, 16.87], [-7.68, -7.55, 17.76], [-7.68, -9.44, 17.76], [-6.15, -10.06, 18.65], [-6.15, -5.03, 18.65], [-6.15, -1.88, 18.65], [-6.15, -6.92, 18.65], [-7.68, -2.52, 19.53], [-7.68, -4.41, 19.53], [-9.22, -7.54, 20.46], [-9.22, -9.43, 20.44], [-7.68, -10.03, 21.35], [-7.68, -5.05, 21.28], [-7.68, -1.86, 21.29], [-7.68, -6.93, 21.37], [-6.15, -2.49, 22.15], [-6.16, -4.38, 22.11], [-7.66, -7.52, 23.23], [-7.67, -9.4, 23.15], [-9.23, -9.94, 24.08], [-9.23, -5.05, 23.89], [-9.26, -1.87, 23.81], [-9.2, -6.93, 24.17], [-7.75, -2.44, 24.68], [-7.69, -4.37, 24.73], [-4.61, -7.66, 7.31], [-4.61, -9.37, 7.24], [-9.22, -0.08, 7.85], [-3.08, -5.0, 8.16], [-3.08, -1.87, 8.09], [-3.08, -6.8, 7.86], [-4.61, -2.44, 8.82], [-4.61, -4.37, 8.9], [-6.15, -7.6, 9.81], [-6.15, -9.44, 9.77], [-4.61, -10.06, 10.64], [-4.61, -5.02, 10.7], [-4.61, -1.88, 10.68], [-4.61, -6.89, 10.63], [-3.07, -2.48, 11.54], [-3.07, -4.4, 11.55], [-4.61, -7.55, 12.44], [-4.61, -9.44, 12.44], [-3.07, -10.06, 13.32], [-3.07, -5.03, 13.32], [-3.07, -1.88, 13.32], [-3.07, -6.92, 13.32], [-4.61, -2.52, 14.21], [-4.61, -4.41, 14.21], [-6.15, -7.55, 15.1], [-6.15, -9.44, 15.1], [-4.61, -10.06, 15.98], [-4.61, -5.03, 15.98], [-4.61, -1.88, 15.98], [-4.61, -6.92, 15.98], [-3.07, -2.52, 16.87], [-3.07, -4.41, 16.87], [-4.61, -7.55, 17.76], [-4.61, -9.44, 17.76], [-3.07, -10.06, 18.65], [-3.07, -5.03, 18.65], [-3.07, -1.88, 18.65], [-3.07, -6.92, 18.65], [-4.61, -2.52, 19.53], [-4.61, -4.41, 19.53], [-6.15, -7.54, 20.45], [-6.15, -9.43, 20.44], [-4.61, -10.05, 21.33], [-4.62, -5.04, 21.28], [-4.61, -1.86, 21.3], [-4.62, -6.92, 21.35], [-3.08, -2.53, 22.13], [-3.08, -4.41, 22.1], [-4.63, -7.54, 23.19], [-4.63, -9.42, 23.12], [-6.13, -10.03, 24.08], [-6.18, -5.04, 23.86], [-6.16, -1.78, 23.94], [-6.13, -6.88, 24.08], [-4.62, -2.59, 24.62], [-4.64, -4.4, 24.55], [-10.76, -7.66, 7.31], [-10.76, -9.37, 7.24], [-6.15, -0.08, 7.85], [-9.22, -5.0, 8.16], [-9.22, -1.87, 8.09], [-9.22, -6.8, 7.86], [-1.54, -2.44, 8.82], [-1.54, -4.37, 8.9], [-3.07, -7.6, 9.81], [-3.08, -9.44, 9.77], [-10.76, -10.06, 10.64], [-1.54, -5.02, 10.7], [-1.54, -1.88, 10.68], [-10.76, -6.89, 10.63], [-9.22, -2.48, 11.54], [-9.22, -4.4, 11.55], [-10.76, -7.55, 12.44], [-10.76, -9.44, 12.44], [-9.22, -10.06, 13.32], [-9.22, -5.03, 13.32], [-9.22, -1.88, 13.32], [-9.22, -6.92, 13.32], [-1.54, -2.52, 14.21], [-1.54, -4.41, 14.21], [-3.07, -7.55, 15.1], [-3.07, -9.44, 15.1], [-10.76, -10.06, 15.98], [-1.54, -5.03, 15.98], [-1.54, -1.88, 15.98], [-10.76, -6.92, 15.98], [-9.22, -2.52, 16.87], [-9.22, -4.41, 16.87], [-10.76, -7.55, 17.76], [-10.76, -9.44, 17.76], [-9.22, -10.06, 18.65], [-9.22, -5.03, 18.65], [-9.22, -1.88, 18.65], [-9.22, -6.92, 18.65], [-1.54, -2.52, 19.53], [-1.54, -4.41, 19.53], [-3.07, -7.54, 20.46], [-3.08, -9.43, 20.44], [-10.76, -10.03, 21.33], [-10.76, -5.05, 21.28], [-1.54, -1.87, 21.28], [-10.75, -6.93, 21.38], [-9.22, -2.54, 22.09], [-9.21, -4.42, 22.12], [-10.76, -7.53, 23.23], [-10.76, -9.41, 23.13], [-3.09, -10.04, 24.04], [-3.11, -5.11, 23.86], [-3.09, -1.85, 23.91], [-3.1, -6.95, 24.07], [-1.54, -2.62, 24.57], [-1.57, -4.43, 24.56], [-9.03, -4.27, 37.56], [-9.62, -2.72, 35.41], [-9.03, -4.27, 33.18], [-9.62, -2.72, 30.98], [-9.03, -4.32, 28.78], [-9.61, -2.61, 26.8], [-10.44, -6.59, 37.56], [-1.81, -5.04, 35.41], [-10.45, -6.59, 33.18], [-1.82, -5.06, 30.95], [-10.42, -6.63, 28.65], [-1.81, -4.97, 26.57], [-11.86, -8.91, 37.56], [-3.23, -7.37, 35.41], [-11.86, -8.91, 33.18], [-3.23, -7.37, 30.93], [-11.84, -8.89, 28.67], [-3.18, -7.31, 26.24], [-0.99, -1.17, 37.56], [-4.65, -9.69, 35.41], [-0.99, -1.17, 33.18], [-4.66, -9.67, 30.94], [-1.01, -1.12, 28.77], [-4.63, -9.63, 26.47], [-6.43, -5.04, 37.56], [-7.02, -3.5, 35.41], [-6.43, -5.04, 33.18], [-7.01, -3.5, 30.97], [-6.41, -5.12, 28.76], [-7.05, -3.6, 26.74], [-7.84, -7.37, 37.56], [-8.43, -5.82, 35.41], [-7.84, -7.36, 33.18], [-8.44, -5.84, 30.94], [-7.83, -7.39, 28.63], [-8.4, -5.88, 26.4], [-9.26, -9.69, 37.56], [-9.85, -8.14, 35.41], [-9.26, -9.69, 33.18], [-9.85, -8.14, 30.92], [-9.26, -9.68, 28.68], [-9.8, -8.12, 26.32], [-7.61, -1.95, 37.56], [-8.2, -0.4, 35.41], [-7.61, -1.95, 33.18], [-8.2, -0.38, 30.96], [-7.59, -1.92, 28.82], [-8.24, -0.3, 26.55], [-2.41, -3.5, 37.56], [-3.0, -1.95, 35.41], [-2.41, -3.49, 33.18], [-3.0, -1.94, 30.96], [-2.43, -3.48, 28.78], [-3.01, -1.87, 26.55], [-3.82, -5.82, 37.56], [-4.41, -4.27, 35.41], [-3.82, -5.82, 33.18], [-4.41, -4.28, 30.96], [-3.81, -5.87, 28.7], [-4.43, -4.3, 26.62], [-5.24, -8.14, 37.56], [-5.83, -6.59, 35.41], [-5.24, -8.14, 33.18], [-5.83, -6.61, 30.94], [-5.22, -8.14, 28.64], [-5.83, -6.72, 26.34], [-3.59, -0.4, 37.56], [-7.25, -8.91, 35.41], [-3.59, -0.4, 33.18], [-7.25, -8.9, 30.92], [-3.61, -0.37, 28.68], [-7.23, -9.0, 26.44], [-5.01, -2.72, 37.56], [-5.6, -1.17, 35.41], [-5.01, -2.72, 33.18], [-5.59, -1.16, 30.96], [-5.01, -2.7, 28.77], [-5.69, -1.2, 26.49]], "relaxed_positions_A": [[-7.69, -7.66, 7.31], [-7.69, -9.37, 7.24], [-3.08, -0.08, 7.85], [-6.15, -5.0, 8.16], [-6.15, -1.87, 8.09], [-6.15, -6.8, 7.86], [-7.69, -2.44, 8.82], [-7.69, -4.37, 8.9], [-9.22, -7.6, 9.81], [-9.22, -9.44, 9.77], [-7.69, -10.06, 10.64], [-7.69, -5.02, 10.7], [-7.69, -1.88, 10.68], [-7.69, -6.89, 10.63], [-6.15, -2.48, 11.54], [-6.15, -4.4, 11.55], [-7.68, -7.55, 12.44], [-7.68, -9.44, 12.44], [-6.15, -10.06, 13.32], [-6.15, -5.03, 13.32], [-6.15, -1.88, 13.32], [-6.15, -6.92, 13.32], [-7.68, -2.52, 14.21], [-7.68, -4.41, 14.21], [-9.22, -7.55, 15.1], [-9.22, -9.44, 15.1], [-7.68, -10.06, 15.98], [-7.68, -5.03, 15.98], [-7.68, -1.88, 15.98], [-7.68, -6.92, 15.98], [-6.15, -2.52, 16.87], [-6.15, -4.41, 16.87], [-7.68, -7.55, 17.76], [-7.68, -9.44, 17.76], [-6.15, -10.06, 18.65], [-6.15, -5.03, 18.65], [-6.15, -1.88, 18.65], [-6.15, -6.92, 18.65], [-7.68, -2.52, 19.53], [-7.68, -4.41, 19.53], [-9.22, -7.54, 20.46], [-9.21, -9.44, 20.44], [-7.67, -10.04, 21.35], [-7.68, -5.05, 21.27], [-7.68, -1.86, 21.3], [-7.68, -6.93, 21.37], [-6.15, -2.5, 22.15], [-6.16, -4.38, 22.12], [-7.66, -7.52, 23.22], [-7.67, -9.4, 23.16], [-9.22, -9.95, 24.08], [-9.22, -5.05, 23.89], [-9.25, -1.87, 23.84], [-9.2, -6.92, 24.18], [-7.73, -2.43, 24.72], [-7.68, -4.37, 24.75], [-4.61, -7.66, 7.31], [-4.61, -9.37, 7.24], [-9.22, -0.08, 7.85], [-3.08, -5.0, 8.16], [-3.08, -1.87, 8.09], [-3.08, -6.8, 7.86], [-4.61, -2.44, 8.82], [-4.61, -4.37, 8.9], [-6.15, -7.6, 9.81], [-6.15, -9.44, 9.77], [-4.61, -10.06, 10.64], [-4.61, -5.02, 10.7], [-4.61, -1.88, 10.68], [-4.61, -6.89, 10.63], [-3.07, -2.48, 11.54], [-3.07, -4.4, 11.55], [-4.61, -7.55, 12.44], [-4.61, -9.44, 12.44], [-3.07, -10.06, 13.32], [-3.07, -5.03, 13.32], [-3.07, -1.88, 13.32], [-3.07, -6.92, 13.32], [-4.61, -2.52, 14.21], [-4.61, -4.41, 14.21], [-6.15, -7.55, 15.1], [-6.15, -9.44, 15.1], [-4.61, -10.06, 15.98], [-4.61, -5.03, 15.98], [-4.61, -1.88, 15.98], [-4.61, -6.92, 15.98], [-3.07, -2.52, 16.87], [-3.07, -4.41, 16.87], [-4.61, -7.55, 17.76], [-4.61, -9.44, 17.76], [-3.07, -10.06, 18.65], [-3.07, -5.03, 18.65], [-3.07, -1.88, 18.65], [-3.07, -6.92, 18.65], [-4.61, -2.52, 19.53], [-4.61, -4.41, 19.53], [-6.14, -7.55, 20.46], [-6.14, -9.44, 20.44], [-4.61, -10.05, 21.35], [-4.62, -5.04, 21.29], [-4.61, -1.86, 21.3], [-4.61, -6.92, 21.36], [-3.08, -2.54, 22.14], [-3.07, -4.42, 22.12], [-4.62, -7.53, 23.21], [-4.61, -9.42, 23.15], [-6.13, -10.03, 24.1], [-6.17, -5.04, 23.87], [-6.16, -1.78, 23.93], [-6.14, -6.86, 24.08], [-4.63, -2.59, 24.64], [-4.63, -4.38, 24.55], [-10.76, -7.66, 7.31], [-10.76, -9.37, 7.24], [-6.15, -0.08, 7.85], [-9.22, -5.0, 8.16], [-9.22, -1.87, 8.09], [-9.22, -6.8, 7.86], [-1.54, -2.44, 8.82], [-1.54, -4.37, 8.9], [-3.07, -7.6, 9.81], [-3.08, -9.44, 9.77], [-10.76, -10.06, 10.64], [-1.54, -5.02, 10.7], [-1.54, -1.88, 10.68], [-10.76, -6.89, 10.63], [-9.22, -2.48, 11.54], [-9.22, -4.4, 11.55], [-10.76, -7.55, 12.44], [-10.76, -9.44, 12.44], [-9.22, -10.06, 13.32], [-9.22, -5.03, 13.32], [-9.22, -1.88, 13.32], [-9.22, -6.92, 13.32], [-1.54, -2.52, 14.21], [-1.54, -4.41, 14.21], [-3.07, -7.55, 15.1], [-3.07, -9.44, 15.1], [-10.76, -10.06, 15.98], [-1.54, -5.03, 15.98], [-1.54, -1.88, 15.98], [-10.76, -6.92, 15.98], [-9.22, -2.52, 16.87], [-9.22, -4.41, 16.87], [-10.76, -7.55, 17.76], [-10.76, -9.44, 17.76], [-9.22, -10.06, 18.65], [-9.22, -5.03, 18.65], [-9.22, -1.88, 18.65], [-9.22, -6.92, 18.65], [-1.54, -2.52, 19.53], [-1.54, -4.41, 19.53], [-3.07, -7.54, 20.46], [-3.07, -9.44, 20.44], [-10.76, -10.03, 21.34], [-10.76, -5.05, 21.28], [-1.54, -1.88, 21.3], [-10.75, -6.93, 21.37], [-9.22, -2.55, 22.11], [-9.2, -4.43, 22.12], [-10.77, -7.52, 23.23], [-10.76, -9.41, 23.13], [-3.07, -10.05, 24.06], [-3.1, -5.11, 23.88], [-3.09, -1.85, 23.91], [-3.09, -6.94, 24.09], [-1.56, -2.61, 24.58], [-1.54, -4.43, 24.59], [-9.05, -4.27, 37.57], [-9.64, -2.72, 35.42], [-9.05, -4.27, 33.2], [-9.64, -2.71, 30.98], [-9.04, -4.32, 28.79], [-9.62, -2.56, 26.79], [-10.46, -6.59, 37.57], [-1.83, -5.04, 35.42], [-10.47, -6.59, 33.2], [-1.83, -5.05, 30.97], [-10.44, -6.63, 28.69], [-1.82, -4.97, 26.61], [-11.88, -8.91, 37.57], [-3.25, -7.36, 35.42], [-11.88, -8.91, 33.2], [-3.24, -7.36, 30.96], [-11.87, -8.89, 28.71], [-3.2, -7.27, 26.33], [-1.01, -1.17, 37.57], [-4.67, -9.69, 35.42], [-1.01, -1.17, 33.2], [-4.68, -9.66, 30.96], [-1.03, -1.11, 28.77], [-4.7, -9.6, 26.49], [-6.45, -5.04, 37.57], [-7.04, -3.49, 35.42], [-6.45, -5.04, 33.2], [-7.04, -3.51, 30.98], [-6.42, -5.12, 28.77], [-7.08, -3.61, 26.76], [-7.86, -7.36, 37.57], [-8.45, -5.82, 35.42], [-7.86, -7.36, 33.2], [-8.46, -5.83, 30.96], [-7.87, -7.39, 28.67], [-8.42, -5.89, 26.4], [-9.28, -9.69, 37.57], [-9.87, -8.14, 35.42], [-9.28, -9.68, 33.2], [-9.87, -8.14, 30.95], [-9.3, -9.68, 28.7], [-9.81, -8.09, 26.32], [-7.63, -1.95, 37.57], [-8.22, -0.4, 35.42], [-7.63, -1.94, 33.2], [-8.23, -0.37, 30.97], [-7.61, -1.91, 28.83], [-8.3, -0.23, 26.53], [-2.43, -3.49, 37.57], [-3.02, -1.95, 35.42], [-2.43, -3.49, 33.2], [-3.02, -1.94, 30.97], [-2.45, -3.46, 28.78], [-3.06, -1.88, 26.57], [-3.84, -5.82, 37.57], [-4.43, -4.27, 35.42], [-3.84, -5.81, 33.2], [-4.44, -4.28, 30.97], [-3.83, -5.87, 28.75], [-4.43, -4.33, 26.61], [-5.26, -8.14, 37.57], [-5.85, -6.59, 35.42], [-5.26, -8.14, 33.2], [-5.85, -6.6, 30.97], [-5.25, -8.15, 28.68], [-5.87, -6.74, 26.37], [-3.61, -0.4, 37.57], [-7.27, -8.91, 35.42], [-3.61, -0.4, 33.2], [-7.28, -8.9, 30.94], [-3.64, -0.37, 28.7], [-7.27, -9.0, 26.45], [-5.03, -2.72, 37.57], [-5.62, -1.17, 35.42], [-5.03, -2.72, 33.2], [-5.61, -1.16, 30.97], [-5.04, -2.7, 28.78], [-5.78, -1.21, 26.48]], "largest_force_eV_per_A": 0.048}, "notes_on_the_results": {"known_limit": "Against measurements of liquid metals on crystals with a gap, this method's works of separation did worse than predicting no change. They are those of ideal, clean faces, and can be many times the measured ones, above all on diamond, SiC and nitrides. ", "warnings": ["Alone, the slab of SiC has states deep in its gap, as a face that isn't fully reconstructed does. Its bare levels, the dipole and the work may therefore be far from a real surface's, and so may the line-up where the crystals hardly bond."]}, "run_times": ["structure search with the learned potential PET-MAD and D3 (246 atoms): 638 s on 16 vCPUs (AMD EPYC).", "r²SCAN+rVV10 potentials and edges of a bulk crystal in our DFT code (8 atoms): 9 s on 16 vCPUs (AMD EPYC).", "HSE06 band edges of a bulk crystal in our DFT code (8 atoms): 6 s on 16 vCPUs (AMD EPYC).", "r²SCAN+rVV10 relaxation of a slab in our DFT code, 3 runs (78 to 246 atoms): 120 to 547 s each on 16 vCPUs (AMD EPYC, Intel Xeon).", "r²SCAN+rVV10 single point of a slab in our DFT code (246 atoms): 304 s on 60 vCPUs (AMD EPYC).", "r²SCAN+rVV10 single point of a slab in our DFT code, 2 runs (78 to 168 atoms): 36 to 117 s each on 16 vCPUs (AMD EPYC)."]}